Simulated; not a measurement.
{"material": "Pbca HfO₂(011) on Pbcm CaNb₂O₄(010)", "family": "junctions of semiconductors and insulators", "design": {"substrate": "CaNb2O4", "film": "HfO2 Pbca", "fit": 1}, "method": "One abrupt interface between two stoichiometric slabs in vacuum, at 0 K, with the film strained to the substrate. Indices are on the axes of each space group's standard setting. Each crystal was relaxed beforehand in r²SCAN+rVV10 in VASP. The learned potential PET-MAD ranked its faces and endings, and with D3 chose the arrangement, and but for magnetic metals and some other magnets set the film's thinning and inner displacements and each slab's far face, which DFT holds as they are. r²SCAN+rVV10 in our DFT code (PAW, 480 eV, dipole correction) relaxed up to 6 Å on each side of the interface, and the same atoms of each slab alone, for up to three pairs of endings. The values are those of the pair with the highest work of separation less the cost of its two cuts, which is the potential's less what the bare slabs gain in DFT. Band edges are those of the unstrained bulk crystals in HSE06, plus any spin–orbit shift from r²SCAN in VASP, lined up by the atoms' potentials in each slab's middle, and followed to the interface along any field there.", "check_against_measurements": {"summary": "The valence offsets were compared with published measurements on 103 pairs, whatever face was measured, and the conduction offsets on 40, many of them derived from measured gaps. They were 0.91 and 0.93 eV off (root mean square). Half of the valence offsets were within 0.38 eV, but 19 missed by over 1 eV, and the worst by 3.9 eV. Sorted afterwards, those with a face that is said to be made neutral by a partly filled plane, or with a warning of a field, did no better than predicting no change, and those with a gap of over 6 eV were about 1.2 eV off. The work and the dipole are unchecked. About a fifth of the library was added after this comparison: most of its magnets, ordered alloys and semimetals, every crystal of over 24 atoms, and those with Pr, Nd or a noble gas.", "properties": {"valence offset": {"bar": "missed, with a mean error in a change of 0.92 eV, against a bar of 0.35 and 1.76 for predicting no change", "least_change_taken_as_resolved": "0.95 eV"}, "conduction offset": {"bar": "missed, with a mean error in a change of 0.70 eV, against a bar of 0.35 and 1.42 for predicting no change", "least_change_taken_as_resolved": "0.95 eV"}}}, "warnings": ["Only those faces of CaNb₂O₄ that have small cells were tried, so it may have one of lower energy.", "Nothing tests how far the two crystals would react in time, or whether this interface could be grown. Other faces, endings or oxygen contents can give very different values."], "caution": "Some of these results are doubtful; see the notes after them.", "substrate": {"formula": "CaNb2O4", "space_group": "Pbcm", "lattice_lengths_A": [5.048, 11.88, 5.831], "face": "(010)", "cells_in_the_ending": 1, "outer_planes_before_relaxing": "Ca, O₄ at 1.6 Å, Nb₄ at 2.9 Å (the cut goes through a plane of Ca₂, and leaves it partly filled, with Ca)", "on_the_relaxed_bare_face": "each element's outermost atom lies at a depth of 0.0 Å for Ca, 1.4 Å for O and 2.7 Å for Nb", "hse06_gap_eV": 2.09, "r2scan_rvv10_gap_without_spin_orbit_coupling_eV": 1.5, "spin_orbit_coupling_included": true, "bare_ionisation_energy_eV": 2.42, "bare_electron_affinity_eV": 0.32}, "film": {"formula": "HfO2", "space_group": "Pbca", "lattice_lengths_A": [5.037, 9.968, 5.214], "face": "(011)", "cells_in_the_ending": 1, "outer_planes_before_relaxing": "HfO, HfO₂ at 0.4 Å, O₃ at 0.8 Å, HfO at 1.2 Å", "on_the_relaxed_bare_face": "each element's outermost atom lies at a depth of 0.0 Å for O and 0.6 Å for Hf", "note": "The lattice lengths are the unstrained crystal's, and the bare levels the strained film's.", "hse06_gap_eV": 6.01, "r2scan_rvv10_gap_without_spin_orbit_coupling_eV": 4.88, "spin_orbit_coupling_included": true, "bare_ionisation_energy_eV": 7.69, "bare_electron_affinity_eV": 1.68}, "fit": "1 cell of HfO₂(011) on 2 of CaNb₂O₄(010), with [100] along [100], in 58.9 Å² and 208 atoms; the film is strained by +3.7% and +0.2% in the plane and −1.3% along its normal", "values": {"valence_offset_eV": -4.29, "conduction_offset_eV": -0.38, "work_of_separation_J_per_m2": 1.82, "shortest_distance_across_A": 2.17, "interface_dipole_eV": 0.98, "alignment": "staggered (type II), with the lower conduction edge in HfO₂ and the higher valence edge in CaNb₂O₄"}, "standard_errors": {"work_of_separation_J_per_m2": 0.03, "valence_offset_eV": 0.31, "conduction_offset_eV": 0.31, "interface_dipole_eV": 0.44, "shortest_distance_across_A": 0.04}, "definitions": {"valence_offset_eV": "The film's valence edge less the substrate's.", "conduction_offset_eV": "The film's conduction edge less the substrate's.", "work_of_separation_J_per_m2": "The energy to part the interface into two relaxed slabs, with the film still strained.", "shortest_distance_across_A": "The shortest distance between an atom of the substrate and one of the film.", "interface_dipole_eV": "How far joining raises the film's levels against the substrate's, from where a common vacuum level puts them.", "standard_errors": "Rough allowances for tied endings, a field in a slab, charge in r²SCAN's bands or a semimetal's gap on the k-mesh. They aren't statistical, and leave out the method's own error."}, "search": ["the learned potential PET-MAD, with D3's dispersion, relaxed 32 placings of 2 pairs of endings, and has a work of separation of 2.14 J/m² for this one", "CaNb₂O₄ ends, before relaxing and in one cell of its face, in Ca, O₄ at 1.6 Å, Nb₄ at 2.9 Å (the cut goes through a plane of Ca₂, and leaves it partly filled, with Ca)", "HfO₂ ends, before relaxing and in one cell of its face, in HfO, HfO₂ at 0.4 Å, O₃ at 0.8 Å, HfO at 1.2 Å"], "other_endings": ["in the same DFT with CaNb₂O₄ ending in Ca, O₄ at 1.7 Å, Nb₄ at 3.0 Å (the cut goes through a plane of Ca₂, and leaves it partly filled, with Ca), which ranks 0.19 J/m² behind: valence offset −4.90 eV, conduction offset −0.99 eV, dipole +0.09 eV and work of separation 1.76 J/m², with a bare ionisation energy of 2.69 eV for CaNb₂O₄ and Hf–O nearest across (its joined cell's furthest atom, of Ca, moved 1.84 Å; less sure, for states deep in a bare slab's gap, a rearranged joined cell, a rearranged bare slab and an unsettled relaxation)", "another pair of endings ties with the first, in this ranking or in the potential's alone, so its values could have come first"], "bonding": "shortest distance across 2.17 Å (Hf–O, the film's atom first); contacts within 1.17 times their covalent radii and 0.7 Å of both atoms' shortest: Hf–O 6.8 per nm² at 2.17–2.77 Å, O–Ca 11.9 per nm² at 2.21–2.52 Å", "structure": {"cell_A": [[5.048, 0.0, 0.0], [0.0, 11.662, 0.0], [0.0, 0.0, 56.0]], "symbols": "Ca O O O O Nb Nb Nb Nb O O O O Ca Ca O O O O Nb Nb Nb Nb O O O O Ca Ca O O O O Nb Nb Nb Nb O O O O Ca Ca O O O O Nb Nb Nb Nb O O O O Ca Ca O O O O Nb Nb Nb Nb O O O O Ca Ca O O O O Nb Nb Nb Nb O O O O Ca Ca O O O O Nb Nb Nb Nb O O O O Ca Ca O O O O Nb Nb Nb Nb O O O O Ca Hf O Hf O O O O O O Hf O Hf Hf O Hf O O O O O O Hf O Hf Hf O Hf O O O O O O Hf O Hf Hf O Hf O O O O O O Hf O Hf Hf O Hf O O O O O O Hf O Hf Hf O Hf O O O O O O Hf O Hf Hf O Hf O O O O O O Hf O Hf Hf O Hf O O O O O O Hf O Hf", "substrate_atoms": 112, "positions_from_the_learned_potential_A": [[0.89, 4.37, 7.21], [0.05, 2.9, 8.57], [0.05, 0.01, 8.57], [2.58, 4.37, 8.55], [2.55, 1.45, 8.64], [4.24, 4.37, 9.85], [1.74, 0.01, 9.89], [1.74, 2.9, 9.89], [4.23, 1.46, 9.86], [2.57, 4.37, 11.16], [2.59, 1.46, 11.18], [0.02, 2.92, 11.2], [0.02, 5.82, 11.2], [0.97, 1.46, 12.79], [4.08, 4.37, 12.87], [5.01, 2.89, 14.47], [5.01, 0.03, 14.47], [2.49, 4.37, 14.49], [2.46, 1.46, 14.53], [0.8, 4.37, 15.76], [3.31, 0.0, 15.8], [3.31, 2.92, 15.8], [0.8, 1.46, 15.84], [2.46, 4.37, 17.07], [2.49, 1.46, 17.11], [5.01, 2.94, 17.13], [5.01, 5.8, 17.13], [4.08, 1.46, 18.73], [0.97, 4.37, 18.81], [0.04, 2.89, 20.41], [0.04, 0.03, 20.41], [2.56, 4.37, 20.43], [2.59, 1.46, 20.47], [4.24, 4.37, 21.7], [1.74, 0.0, 21.74], [1.74, 2.92, 21.74], [4.24, 1.46, 21.78], [2.59, 4.37, 23.01], [2.56, 1.46, 23.05], [0.04, 2.94, 23.07], [0.04, 5.8, 23.07], [0.97, 1.46, 24.67], [4.08, 4.37, 24.75], [5.03, 2.91, 26.31], [0.0, 11.64, 26.33], [2.49, 4.39, 26.37], [2.49, 1.44, 26.36], [0.82, 4.37, 27.65], [3.34, 11.66, 27.65], [3.32, 2.91, 27.64], [0.81, 1.46, 27.66], [2.44, 4.3, 28.95], [2.47, 1.45, 28.89], [5.03, 2.93, 28.97], [5.05, 5.84, 28.9], [4.02, 1.46, 30.44], [0.89, 10.2, 7.21], [0.05, 8.73, 8.57], [0.05, 5.84, 8.57], [2.58, 10.2, 8.55], [2.55, 7.28, 8.64], [4.24, 10.2, 9.85], [1.74, 5.84, 9.89], [1.74, 8.73, 9.89], [4.23, 7.29, 9.86], [2.57, 10.2, 11.16], [2.59, 7.29, 11.18], [0.02, 8.75, 11.2], [0.02, 11.65, 11.2], [0.97, 7.29, 12.79], [4.08, 10.2, 12.87], [5.01, 8.72, 14.47], [5.01, 5.86, 14.47], [2.49, 10.2, 14.49], [2.46, 7.29, 14.53], [0.8, 10.2, 15.76], [3.31, 5.83, 15.8], [3.31, 8.75, 15.8], [0.8, 7.29, 15.84], [2.46, 10.2, 17.07], [2.49, 7.29, 17.11], [5.01, 8.77, 17.13], [5.01, 11.63, 17.13], [4.08, 7.29, 18.73], [0.97, 10.2, 18.81], [0.04, 8.72, 20.41], [0.04, 5.86, 20.41], [2.56, 10.2, 20.43], [2.59, 7.29, 20.47], [4.24, 10.2, 21.7], [1.74, 5.83, 21.74], [1.74, 8.75, 21.74], [4.24, 7.29, 21.78], [2.59, 10.2, 23.01], [2.56, 7.29, 23.05], [0.04, 8.77, 23.07], [0.04, 11.63, 23.07], [0.97, 7.29, 24.67], [4.08, 10.2, 24.75], [0.0, 8.77, 26.36], [5.01, 5.85, 26.32], [2.5, 10.17, 26.43], [2.51, 7.29, 26.39], [0.84, 10.2, 27.73], [3.33, 5.82, 27.7], [3.36, 8.73, 27.71], [0.82, 7.3, 27.65], [2.63, 10.18, 29.16], [2.51, 7.3, 28.93], [5.01, 8.75, 29.04], [5.0, 0.03, 28.86], [0.99, 7.12, 30.57], [0.61, 9.37, 48.01], [4.44, 8.02, 48.79], [3.49, 3.58, 48.12], [2.49, 1.96, 48.67], [2.33, 5.32, 48.05], [4.78, 5.27, 47.92], [2.18, 10.8, 47.77], [4.77, 11.21, 47.92], [0.2, 2.84, 47.52], [1.17, 1.0, 47.48], [1.89, 8.09, 47.15], [3.6, 6.86, 47.39], [1.04, 4.8, 46.47], [2.76, 3.49, 46.31], [3.53, 10.84, 46.19], [4.57, 8.99, 46.34], [4.85, 0.82, 45.73], [2.32, 0.88, 45.73], [4.85, 6.43, 45.67], [2.33, 6.24, 45.47], [1.82, 10.03, 45.18], [1.16, 8.04, 45.16], [0.37, 3.61, 44.88], [3.68, 2.39, 44.82], [1.06, 0.08, 44.13], [4.3, 10.62, 44.14], [3.67, 6.08, 43.82], [3.01, 4.13, 43.73], [2.4, 7.89, 43.51], [4.91, 7.91, 43.4], [2.39, 1.68, 43.32], [4.93, 1.7, 43.21], [0.5, 5.47, 42.96], [1.15, 3.5, 42.91], [1.77, 10.6, 42.6], [3.62, 9.48, 42.59], [1.14, 7.21, 41.85], [2.99, 6.08, 41.83], [3.62, 1.52, 41.53], [4.26, 11.21, 41.47], [4.89, 3.32, 41.23], [2.38, 3.33, 41.12], [4.91, 8.77, 41.04], [2.36, 8.79, 40.93], [1.74, 0.89, 40.68], [1.1, 10.59, 40.63], [0.47, 6.02, 40.32], [3.67, 4.9, 40.31], [1.1, 2.63, 39.57], [4.3, 1.5, 39.55], [3.67, 8.61, 39.24], [3.03, 6.63, 39.19], [2.4, 10.4, 38.95], [4.91, 10.42, 38.84], [2.39, 4.19, 38.76], [4.93, 4.21, 38.65], [0.5, 7.98, 38.4], [1.15, 6.01, 38.35], [1.77, 1.45, 38.04], [3.62, 0.32, 38.03], [1.14, 9.71, 37.29], [2.99, 8.58, 37.27], [3.62, 4.03, 36.97], [4.26, 2.05, 36.91], [4.89, 5.82, 36.67], [2.38, 5.84, 36.56], [4.91, 11.27, 36.48], [2.36, 11.28, 36.37], [1.82, 3.37, 36.0], [1.09, 1.41, 36.11], [0.45, 8.57, 35.75], [3.69, 7.41, 35.8], [1.12, 5.16, 35.01], [4.38, 4.02, 34.9], [3.66, 11.06, 34.71], [2.98, 9.14, 34.61], [2.38, 1.15, 34.38], [4.88, 1.18, 34.31], [2.39, 6.72, 34.2], [4.95, 6.76, 34.13], [0.42, 10.45, 33.81], [1.13, 8.56, 33.76], [1.99, 4.11, 33.41], [3.55, 2.69, 33.6], [1.09, 0.57, 32.71], [2.78, 11.0, 32.52], [3.6, 6.66, 32.52], [4.96, 5.32, 31.83], [4.8, 8.34, 32.03], [2.35, 8.33, 31.96], [4.98, 2.49, 32.17], [2.37, 2.11, 31.85], [2.46, 5.62, 31.28], [1.34, 4.0, 31.48], [0.01, 11.26, 31.33], [3.64, 9.82, 31.15]], "relaxed_positions_A": [[0.89, 4.37, 7.21], [0.05, 2.9, 8.57], [0.05, 0.01, 8.57], [2.58, 4.37, 8.55], [2.55, 1.45, 8.64], [4.24, 4.37, 9.85], [1.74, 0.01, 9.89], [1.74, 2.9, 9.89], [4.23, 1.46, 9.86], [2.57, 4.37, 11.16], [2.59, 1.46, 11.18], [0.02, 2.92, 11.2], [0.02, 5.82, 11.2], [0.97, 1.46, 12.79], [4.08, 4.37, 12.87], [5.01, 2.89, 14.47], [5.01, 0.03, 14.47], [2.49, 4.37, 14.49], [2.46, 1.46, 14.53], [0.8, 4.37, 15.76], [3.31, 0.0, 15.8], [3.31, 2.92, 15.8], [0.8, 1.46, 15.84], [2.46, 4.37, 17.07], [2.49, 1.46, 17.11], [5.01, 2.94, 17.13], [5.01, 5.8, 17.13], [4.08, 1.46, 18.73], [0.97, 4.37, 18.81], [0.04, 2.89, 20.41], [0.04, 0.03, 20.41], [2.56, 4.37, 20.43], [2.59, 1.46, 20.47], [4.24, 4.37, 21.7], [1.74, 0.0, 21.74], [1.74, 2.92, 21.74], [4.24, 1.46, 21.78], [2.59, 4.37, 23.01], [2.56, 1.46, 23.05], [0.04, 2.94, 23.07], [0.04, 5.8, 23.07], [0.97, 1.46, 24.67], [4.08, 4.37, 24.75], [5.02, 2.92, 26.34], [-0.01, 11.66, 26.32], [2.49, 4.4, 26.41], [2.47, 1.47, 26.37], [0.81, 4.38, 27.68], [3.33, 11.67, 27.64], [3.31, 2.93, 27.68], [0.81, 1.47, 27.67], [2.4, 4.29, 29.04], [2.47, 1.44, 28.9], [5.05, 2.94, 29.04], [5.03, 5.86, 28.93], [4.06, 1.41, 30.4], [0.89, 10.2, 7.21], [0.05, 8.73, 8.57], [0.05, 5.84, 8.57], [2.58, 10.2, 8.55], [2.55, 7.28, 8.64], [4.24, 10.2, 9.85], [1.74, 5.84, 9.89], [1.74, 8.73, 9.89], [4.23, 7.29, 9.86], [2.57, 10.2, 11.16], [2.59, 7.29, 11.18], [0.02, 8.75, 11.2], [0.02, 11.65, 11.2], [0.97, 7.29, 12.79], [4.08, 10.2, 12.87], [5.01, 8.72, 14.47], [5.01, 5.86, 14.47], [2.49, 10.2, 14.49], [2.46, 7.29, 14.53], [0.8, 10.2, 15.76], [3.31, 5.83, 15.8], [3.31, 8.75, 15.8], [0.8, 7.29, 15.84], [2.46, 10.2, 17.07], [2.49, 7.29, 17.11], [5.01, 8.77, 17.13], [5.01, 11.63, 17.13], [4.08, 7.29, 18.73], [0.97, 10.2, 18.81], [0.04, 8.72, 20.41], [0.04, 5.86, 20.41], [2.56, 10.2, 20.43], [2.59, 7.29, 20.47], [4.24, 10.2, 21.7], [1.74, 5.83, 21.74], [1.74, 8.75, 21.74], [4.24, 7.29, 21.78], [2.59, 10.2, 23.01], [2.56, 7.29, 23.05], [0.04, 8.77, 23.07], [0.04, 11.63, 23.07], [0.97, 7.29, 24.67], [4.08, 10.2, 24.75], [-0.01, 8.77, 26.36], [5.0, 5.85, 26.34], [2.5, 10.18, 26.42], [2.48, 7.3, 26.41], [0.83, 10.22, 27.73], [3.32, 5.84, 27.72], [3.34, 8.74, 27.71], [0.8, 7.31, 27.67], [2.63, 10.2, 29.18], [2.5, 7.31, 28.93], [4.98, 8.78, 29.1], [4.99, 0.03, 28.86], [1.02, 7.13, 30.54], [0.66, 9.35, 47.93], [4.49, 7.99, 48.7], [3.54, 3.56, 48.04], [2.53, 1.94, 48.59], [2.38, 5.3, 47.97], [4.82, 5.24, 47.84], [2.23, 10.77, 47.69], [4.81, 11.18, 47.83], [0.24, 2.82, 47.43], [1.22, 0.97, 47.4], [1.94, 8.06, 47.06], [3.64, 6.83, 47.3], [1.09, 4.77, 46.38], [2.81, 3.46, 46.23], [3.58, 10.81, 46.1], [4.61, 8.96, 46.25], [4.9, 0.8, 45.65], [2.37, 0.86, 45.64], [4.9, 6.4, 45.58], [2.37, 6.22, 45.39], [1.86, 10.01, 45.1], [1.2, 8.02, 45.08], [0.41, 3.58, 44.8], [3.73, 2.37, 44.74], [1.1, 0.05, 44.05], [4.35, 10.6, 44.05], [3.71, 6.05, 43.73], [3.05, 4.1, 43.64], [2.45, 7.87, 43.42], [4.95, 7.89, 43.32], [2.43, 1.66, 43.23], [4.97, 1.68, 43.12], [0.55, 5.45, 42.87], [1.19, 3.48, 42.83], [1.82, 10.58, 42.52], [3.67, 9.45, 42.5], [1.19, 7.18, 41.76], [3.04, 6.05, 41.75], [3.67, 1.5, 41.44], [4.31, 11.18, 41.39], [4.94, 3.29, 41.15], [2.43, 3.31, 41.04], [4.95, 8.74, 40.95], [2.41, 8.76, 40.84], [1.79, 0.87, 40.59], [1.14, 10.56, 40.54], [0.51, 6.0, 40.24], [3.71, 4.87, 40.22], [1.15, 2.6, 39.48], [4.34, 1.48, 39.47], [3.71, 8.58, 39.16], [3.07, 6.61, 39.11], [2.45, 10.37, 38.86], [4.95, 10.39, 38.76], [2.43, 4.16, 38.67], [4.97, 4.18, 38.56], [0.55, 7.95, 38.31], [1.19, 5.98, 38.27], [1.82, 1.42, 37.96], [3.67, 0.29, 37.94], [1.19, 9.69, 37.2], [3.04, 8.56, 37.19], [3.67, 4.0, 36.88], [4.31, 2.03, 36.83], [4.94, 5.8, 36.58], [2.43, 5.81, 36.48], [4.95, 11.25, 36.39], [2.42, 11.26, 36.28], [1.84, 3.35, 35.97], [1.13, 1.37, 35.99], [0.52, 8.53, 35.69], [3.74, 7.38, 35.7], [1.18, 5.11, 34.87], [4.4, 4.01, 34.84], [3.7, 11.03, 34.56], [3.07, 9.1, 34.54], [2.44, 1.16, 34.31], [4.92, 1.17, 34.23], [2.44, 6.7, 34.13], [5.01, 6.73, 34.07], [0.53, 10.45, 33.8], [1.19, 8.54, 33.67], [2.03, 4.08, 33.33], [3.6, 2.7, 33.47], [1.16, 0.57, 32.63], [2.88, 11.01, 32.48], [3.65, 6.61, 32.45], [4.98, 5.23, 31.79], [4.85, 8.31, 32.01], [2.41, 8.34, 31.91], [5.05, 2.46, 32.09], [2.43, 2.11, 31.77], [2.44, 5.62, 31.28], [1.36, 3.96, 31.23], [0.09, 11.2, 31.31], [3.73, 9.77, 31.0]], "largest_force_eV_per_A": 0.038}, "notes_on_the_results": {"warnings": ["Alone, the slab of CaNb₂O₄ has states deep in its gap, as a face that isn't fully reconstructed does. Its bare levels, the dipole and the work may therefore be far from a real surface's, and so may the line-up where the crystals hardly bond.", "The joined cell has rearranged, moving an atom of Ca in CaNb₂O₄ by 2.0 Å, and another search could end elsewhere."]}, "run_times": ["structure search with the learned potential PET-MAD and D3 (208 atoms): 517 s on 16 vCPUs (AMD EPYC).", "r²SCAN+rVV10 potentials and edges of a bulk crystal in our DFT code, 2 runs (24 to 28 atoms): 12 s each on 16 vCPUs (Intel Xeon).", "HSE06 band edges of a bulk crystal in our DFT code, 2 runs (24 to 28 atoms): 9 to 25 s each on 60 vCPUs (AMD EPYC).", "r²SCAN+rVV10 relaxation of a slab in our DFT code, 8 runs (112 to 208 atoms): 825 to 14,142 s each on 16 vCPUs (AMD EPYC, Intel Xeon).", "r²SCAN+rVV10 single point of a slab in our DFT code, 4 runs (112 to 208 atoms): 330 to 2,853 s each on 16 vCPUs (AMD EPYC, Intel Xeon).", "r²SCAN+rVV10 relaxation of a slab in our DFT code (96 atoms): 159 s on 16 vCPUs (AMD EPYC).", "r²SCAN+rVV10 single point of a slab in our DFT code (96 atoms): 75 s on 16 vCPUs (Intel Xeon)."]}